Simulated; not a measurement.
{"material": "P-3m1 MgAl₂C₂(10-11) on Pnma Bi₂S₃(100)", "family": "junctions of semiconductors and insulators", "design": {"substrate": "Bi2S3", "film": "MgAl2C2", "fit": 1}, "method": "One abrupt interface between two stoichiometric slabs in vacuum, at 0 K, with the film strained to the substrate. Indices are on the axes of each space group's standard setting. Each crystal was relaxed beforehand in r²SCAN+rVV10 in VASP. The learned potential PET-MAD ranked its faces and endings, and with D3 chose the arrangement, and but for magnetic metals and some other magnets set the film's thinning and inner displacements and each slab's far face, which DFT holds as they are. r²SCAN+rVV10 in our DFT code (PAW, 480 eV, dipole correction) relaxed up to 6 Å on each side of the interface, and the same atoms of each slab alone, for up to three pairs of endings. The values are those of the pair with the highest work of separation less the cost of its two cuts, which is the potential's less what the bare slabs gain in DFT. Band edges are those of the unstrained bulk crystals in HSE06, plus any spin–orbit shift, lined up by the atoms' potentials in each slab's middle, and followed to the interface along any field there. The spin–orbit shifts of Bi₂S₃ are HSE06's own, on that build. They're how far the whole zone's edges move, against the mean potential, when the coupling is turned on.", "check_against_measurements": {"summary": "The valence offsets were compared with published measurements on 103 pairs, whatever face was measured, and the conduction offsets on 40, many of them derived from measured gaps. They were 0.91 and 0.93 eV off (root mean square). Half of the valence offsets were within 0.38 eV, but 19 missed by over 1 eV, and the worst by 3.9 eV. Sorted afterwards, those with a face that is said to be made neutral by a partly filled plane, or with a warning of a field, did no better than predicting no change, and those with a gap of over 6 eV were about 1.2 eV off. The work and the dipole are unchecked. About a fifth of the library was added after this comparison: most of its magnets, ordered alloys and semimetals, every crystal of over 24 atoms, and those with Pr, Nd or a noble gas.", "properties": {"valence offset": {"bar": "missed, with a mean error in a change of 0.92 eV, against a bar of 0.35 and 1.76 for predicting no change", "least_change_taken_as_resolved": "0.95 eV"}, "conduction offset": {"bar": "missed, with a mean error in a change of 0.70 eV, against a bar of 0.35 and 1.42 for predicting no change", "least_change_taken_as_resolved": "0.95 eV"}}}, "warnings": ["Nothing tests how far the two crystals would react in time, or whether this interface could be grown. Other faces, endings or oxygen contents can give very different values."], "caution": "Some of these results are doubtful; see the notes after them.", "substrate": {"formula": "Bi2S3", "space_group": "Pnma", "lattice_lengths_A": [11.379, 3.986, 11.102], "face": "(100)", "cells_in_the_ending": 1, "outer_planes_before_relaxing": "S, Bi at 0.6 Å, S at 1.0 Å, S at 1.9 Å", "on_the_relaxed_bare_face": "each element's outermost atom lies at a depth of 0.0 Å for S and 0.8 Å for Bi", "hse06_gap_eV": 1.47, "r2scan_rvv10_gap_without_spin_orbit_coupling_eV": 1.64, "spin_orbit_coupling_included": true, "bare_ionisation_energy_eV": 6.13, "bare_electron_affinity_eV": 4.66}, "film": {"formula": "MgAl2C2", "space_group": "P-3m1", "lattice_lengths_A": [3.366, 3.366, 5.76], "face": "(10-11)", "cells_in_the_ending": 1, "outer_planes_before_relaxing": "Al, MgC at 0.7 Å, C at 1.0 Å, Al at 1.6 Å", "on_the_relaxed_bare_face": "each element's outermost atom lies at a depth of 0.0 Å for Al, 0.4 Å for C and 0.6 Å for Mg", "note": "The lattice lengths are the unstrained crystal's, and the bare levels the strained film's.", "hse06_gap_eV": 2.5, "r2scan_rvv10_gap_without_spin_orbit_coupling_eV": 2.13, "spin_orbit_coupling_included": false, "bare_ionisation_energy_eV": 4.2, "bare_electron_affinity_eV": 1.71}, "fit": "4 cells of MgAl₂C₂(10-11) on 2 of Bi₂S₃(100), with [01-1-1] along [010], in 88.5 Å² and 220 atoms; the film is strained by +4.7% and −2.8% in the plane and −0.4% along its normal", "values": {"valence_offset_eV": null, "conduction_offset_eV": null, "work_of_separation_J_per_m2": 0.58, "shortest_distance_across_A": 2.27, "interface_dipole_eV": null, "alignment": null}, "standard_errors": {"valence_offset_eV": null, "conduction_offset_eV": null, "interface_dipole_eV": null}, "definitions": {"valence_offset_eV": "The film's valence edge less the substrate's.", "conduction_offset_eV": "The film's conduction edge less the substrate's.", "work_of_separation_J_per_m2": "The energy to part the interface into two relaxed slabs, with the film still strained.", "shortest_distance_across_A": "The shortest distance between an atom of the substrate and one of the film.", "interface_dipole_eV": "How far joining raises the film's levels against the substrate's, from where a common vacuum level puts them.", "standard_errors": "Rough allowances for tied endings, a field in a slab, charge in r²SCAN's bands or a semimetal's gap on the k-mesh. They aren't statistical, and leave out the method's own error."}, "search": ["the learned potential PET-MAD, with D3's dispersion, relaxed 32 placings, and has a work of separation of 0.77 J/m² for this one", "Bi₂S₃ ends, before relaxing and in one cell of its face, in S, Bi at 0.6 Å, S at 1.0 Å, S at 1.9 Å", "MgAl₂C₂ ends, before relaxing and in one cell of its face, in Al, MgC at 0.7 Å, C at 1.0 Å, Al at 1.6 Å"], "other_endings": [], "bonding": "shortest distance across 2.27 Å (Al–S, the film's atom first); contacts within 1.17 times their covalent radii and 0.7 Å of both atoms' shortest: Al–S 2.3 per nm² at 2.27–2.49 Å, Mg–S 1.1 per nm² at 2.62 Å, Al–Bi 1.1 per nm² at 3.02 Å, Mg–Bi 1.1 per nm² at 3.36 Å", "structure": {"cell_A": [[7.972, 0.0, 0.0], [0.0, 11.102, 0.0], [0.0, 0.0, 56.0]], "symbols": "S Bi S S Bi Bi S S Bi S S Bi S S Bi Bi S S Bi S S Bi S S Bi Bi S S Bi S S Bi S S Bi Bi S S Bi S S Bi S S Bi Bi S S Bi S S Bi S S Bi Bi S S Bi S S Bi S S Bi Bi S S Bi S S Bi S S Bi Bi S S Bi S Al C Mg C Al Al C Mg C Al Al C Mg C Al Al C Mg C Al Al C Mg C Al Al C Mg C Al Al C Mg C Al Al C Mg C Al Al C Mg C Al Al C Mg C Al Al C Mg C Al Al C Mg C Al Al C Mg C Al Al C Mg C Al Al C Mg C Al Al C Mg C Al Al C Mg C Al Al C Mg C Al Al C Mg C Al Al C Mg C Al Al C Mg C Al Al C Mg C Al Al C Mg C Al Al C Mg C Al Al C Mg C Al Al C Mg C Al Al C Mg C Al Al C Mg C Al", "substrate_atoms": 80, "positions_from_the_learned_potential_A": [[0.99, 2.11, 7.6], [2.98, 0.49, 8.35], [2.98, 5.05, 8.55], [0.99, 9.66, 9.57], [0.99, 3.84, 9.77], [2.98, 7.55, 10.34], [2.98, 1.47, 10.7], [0.99, 6.19, 11.52], [0.99, 10.81, 11.93], [2.98, 9.01, 12.57], [1.0, 3.41, 13.39], [2.99, 5.19, 14.0], [2.99, 0.63, 14.44], [1.0, 6.98, 15.27], [1.0, 1.94, 15.66], [2.99, 9.17, 15.99], [2.99, 4.12, 16.38], [1.0, 10.47, 17.21], [1.0, 5.91, 17.65], [2.99, 7.69, 18.26], [1.0, 2.14, 19.08], [2.99, 0.36, 19.69], [2.99, 4.92, 20.13], [1.0, 9.67, 20.96], [1.0, 3.62, 21.35], [2.99, 7.49, 21.68], [2.99, 1.43, 22.07], [1.0, 6.18, 22.9], [1.0, 10.74, 23.34], [2.99, 8.96, 23.95], [1.01, 3.5, 24.78], [2.99, 5.34, 25.29], [2.99, 0.74, 25.87], [0.91, 7.04, 26.63], [0.96, 2.15, 26.98], [2.98, 9.58, 27.4], [2.96, 4.19, 27.75], [1.0, 10.54, 28.94], [0.97, 5.81, 28.9], [3.03, 7.53, 29.28], [4.98, 2.11, 7.6], [6.97, 0.49, 8.35], [6.97, 5.05, 8.55], [4.98, 9.66, 9.57], [4.97, 3.84, 9.77], [6.97, 7.55, 10.34], [6.97, 1.47, 10.7], [4.98, 6.19, 11.52], [4.98, 10.81, 11.93], [6.97, 9.01, 12.57], [4.98, 3.41, 13.39], [6.98, 5.19, 14.0], [6.98, 0.63, 14.44], [4.98, 6.98, 15.27], [4.98, 1.94, 15.66], [6.98, 9.17, 15.99], [6.98, 4.12, 16.38], [4.98, 10.47, 17.21], [4.98, 5.91, 17.65], [6.98, 7.69, 18.26], [4.98, 2.14, 19.08], [6.98, 0.36, 19.69], [6.98, 4.92, 20.13], [4.98, 9.67, 20.96], [4.98, 3.62, 21.35], [6.98, 7.49, 21.68], [6.98, 1.43, 22.07], [4.98, 6.18, 22.9], [4.98, 10.74, 23.34], [6.98, 8.96, 23.95], [4.96, 3.51, 24.82], [6.97, 5.45, 25.25], [6.96, 0.69, 25.92], [5.03, 7.06, 26.55], [5.01, 2.08, 27.04], [6.92, 9.34, 27.6], [6.99, 4.18, 27.7], [4.9, 10.61, 28.89], [5.04, 5.87, 28.88], [6.92, 7.6, 29.61], [2.64, 6.87, 48.4], [2.36, 8.78, 47.97], [4.82, 8.72, 47.81], [1.14, 5.78, 47.58], [0.76, 7.62, 46.9], [2.69, 9.17, 46.01], [4.36, 8.29, 45.35], [4.74, 10.94, 45.14], [1.13, 8.01, 44.96], [2.81, 7.13, 44.35], [4.68, 8.66, 43.4], [4.37, 10.55, 42.75], [0.76, 7.63, 42.58], [3.13, 7.49, 42.41], [2.81, 9.38, 41.76], [4.7, 10.9, 40.81], [0.4, 7.24, 40.16], [2.77, 7.09, 39.99], [3.15, 9.73, 39.82], [4.83, 8.84, 39.17], [0.74, 7.58, 38.22], [2.41, 6.7, 37.57], [2.79, 9.33, 37.4], [5.16, 9.19, 37.23], [0.86, 5.53, 36.56], [2.74, 7.08, 35.62], [2.42, 8.99, 35.04], [4.78, 8.85, 34.8], [1.19, 5.93, 34.63], [0.84, 7.85, 33.99], [2.75, 9.38, 33.09], [4.43, 8.48, 32.47], [0.75, 5.62, 32.28], [1.22, 8.22, 32.09], [2.93, 7.4, 31.52], [0.65, 9.65, 48.4], [0.37, 0.46, 47.97], [2.83, 0.4, 47.81], [7.12, 8.56, 47.58], [6.74, 10.39, 46.9], [0.7, 0.84, 46.01], [2.37, 11.06, 45.35], [2.74, 2.62, 45.14], [7.11, 10.79, 44.96], [0.82, 9.91, 44.35], [2.69, 0.34, 43.4], [2.37, 2.23, 42.75], [6.74, 10.41, 42.58], [1.14, 10.27, 42.41], [0.82, 1.06, 41.76], [2.71, 2.57, 40.81], [6.38, 10.01, 40.16], [0.78, 9.87, 39.99], [1.16, 1.4, 39.82], [2.83, 0.52, 39.17], [6.72, 10.36, 38.22], [0.42, 9.47, 37.57], [0.8, 1.01, 37.4], [3.17, 0.86, 37.23], [6.83, 8.31, 36.57], [0.72, 9.87, 35.62], [0.44, 0.65, 34.99], [2.82, 0.47, 34.8], [7.15, 8.71, 34.65], [6.77, 10.57, 33.91], [0.78, 0.92, 33.01], [2.45, 0.09, 32.33], [6.74, 8.3, 32.09], [7.18, 10.9, 31.98], [0.95, 10.08, 31.32], [6.63, 1.32, 48.4], [6.35, 3.23, 47.97], [0.83, 3.17, 47.81], [5.12, 0.23, 47.58], [4.74, 2.07, 46.9], [6.68, 3.62, 46.01], [0.37, 2.74, 45.35], [0.75, 5.39, 45.14], [5.11, 2.46, 44.96], [6.8, 1.58, 44.35], [0.7, 3.11, 43.4], [0.38, 5.0, 42.75], [4.75, 2.08, 42.58], [7.12, 1.94, 42.41], [6.8, 3.83, 41.76], [0.72, 5.35, 40.81], [4.39, 1.69, 40.16], [6.76, 1.54, 39.99], [7.14, 4.18, 39.82], [0.84, 3.29, 39.17], [4.72, 2.03, 38.22], [6.4, 1.15, 37.57], [6.78, 3.78, 37.4], [1.18, 3.64, 37.23], [4.84, 11.09, 36.59], [6.71, 1.5, 35.61], [6.42, 3.4, 34.99], [0.81, 3.14, 34.77], [5.18, 0.37, 34.68], [4.84, 2.19, 33.91], [6.8, 3.78, 33.03], [0.41, 2.79, 32.35], [4.68, 10.66, 31.68], [5.17, 2.64, 31.98], [6.85, 1.71, 31.56], [4.64, 4.1, 48.4], [4.35, 6.01, 47.97], [6.81, 5.95, 47.81], [3.13, 3.01, 47.58], [2.75, 4.84, 46.9], [4.68, 6.39, 46.01], [6.35, 5.51, 45.35], [6.73, 8.17, 45.14], [3.12, 5.24, 44.96], [4.8, 4.36, 44.35], [6.68, 5.89, 43.4], [6.36, 7.78, 42.75], [2.75, 4.86, 42.58], [5.12, 4.72, 42.41], [4.81, 6.61, 41.76], [6.7, 8.12, 40.81], [2.39, 4.46, 40.16], [4.77, 4.32, 39.99], [5.14, 6.95, 39.82], [6.82, 6.07, 39.17], [2.73, 4.81, 38.22], [4.4, 3.92, 37.57], [4.78, 6.56, 37.4], [7.16, 6.41, 37.23], [2.85, 2.76, 36.57], [4.74, 4.27, 35.61], [4.42, 6.17, 35.02], [6.78, 6.0, 34.81], [3.19, 3.11, 34.62], [2.85, 5.0, 33.96], [4.78, 6.63, 33.09], [6.4, 5.64, 32.44], [2.72, 2.48, 32.08], [3.19, 5.48, 32.06], [4.86, 4.54, 31.63]], "relaxed_positions_A": [[0.99, 2.11, 7.6], [2.98, 0.49, 8.35], [2.98, 5.05, 8.55], [0.99, 9.66, 9.57], [0.99, 3.84, 9.77], [2.98, 7.55, 10.34], [2.98, 1.47, 10.7], [0.99, 6.19, 11.52], [0.99, 10.81, 11.93], [2.98, 9.01, 12.57], [1.0, 3.41, 13.39], [2.99, 5.19, 14.0], [2.99, 0.63, 14.44], [1.0, 6.98, 15.27], [1.0, 1.94, 15.66], [2.99, 9.17, 15.99], [2.99, 4.12, 16.38], [1.0, 10.47, 17.21], [1.0, 5.91, 17.65], [2.99, 7.69, 18.26], [1.0, 2.14, 19.08], [2.99, 0.36, 19.69], [2.99, 4.92, 20.13], [1.0, 9.67, 20.96], [1.0, 3.62, 21.35], [2.99, 7.49, 21.68], [2.99, 1.43, 22.07], [1.0, 6.18, 22.9], [1.0, 10.74, 23.34], [2.99, 8.96, 23.95], [1.01, 3.48, 24.75], [3.0, 5.31, 25.38], [2.99, 0.71, 25.82], [0.93, 7.02, 26.63], [0.97, 2.12, 26.96], [2.97, 9.53, 27.39], [2.95, 4.14, 27.77], [0.99, 10.52, 28.9], [1.02, 5.86, 28.97], [3.07, 7.55, 29.3], [4.98, 2.11, 7.6], [6.97, 0.49, 8.35], [6.97, 5.05, 8.55], [4.98, 9.66, 9.57], [4.97, 3.84, 9.77], [6.97, 7.55, 10.34], [6.97, 1.47, 10.7], [4.98, 6.19, 11.52], [4.98, 10.81, 11.93], [6.97, 9.01, 12.57], [4.98, 3.41, 13.39], [6.98, 5.19, 14.0], [6.98, 0.63, 14.44], [4.98, 6.98, 15.27], [4.98, 1.94, 15.66], [6.98, 9.17, 15.99], [6.98, 4.12, 16.38], [4.98, 10.47, 17.21], [4.98, 5.91, 17.65], [6.98, 7.69, 18.26], [4.98, 2.14, 19.08], [6.98, 0.36, 19.69], [6.98, 4.92, 20.13], [4.98, 9.67, 20.96], [4.98, 3.62, 21.35], [6.98, 7.49, 21.68], [6.98, 1.43, 22.07], [4.98, 6.18, 22.9], [4.98, 10.74, 23.34], [6.98, 8.96, 23.95], [4.96, 3.49, 24.79], [6.95, 5.39, 25.34], [6.96, 0.67, 25.86], [5.04, 7.04, 26.53], [5.01, 2.04, 27.01], [6.92, 9.3, 27.55], [7.0, 4.12, 27.72], [4.92, 10.6, 28.81], [5.1, 5.88, 28.96], [6.94, 7.64, 29.63], [2.64, 6.87, 48.41], [2.36, 8.78, 47.98], [4.82, 8.72, 47.82], [1.13, 5.78, 47.59], [0.75, 7.61, 46.91], [2.69, 9.16, 46.02], [4.36, 8.28, 45.36], [4.73, 10.94, 45.15], [1.12, 8.0, 44.97], [2.81, 7.12, 44.36], [4.68, 8.65, 43.41], [4.36, 10.54, 42.76], [0.76, 7.63, 42.59], [3.13, 7.48, 42.42], [2.81, 9.38, 41.77], [4.7, 10.89, 40.82], [0.39, 7.23, 40.17], [2.77, 7.09, 40.0], [3.15, 9.72, 39.83], [4.82, 8.84, 39.18], [0.73, 7.58, 38.23], [2.41, 6.69, 37.58], [2.79, 9.32, 37.41], [5.16, 9.18, 37.24], [0.86, 5.52, 36.58], [2.74, 7.06, 35.62], [2.41, 8.97, 35.05], [4.79, 8.86, 34.81], [1.18, 5.92, 34.63], [0.84, 7.84, 34.0], [2.74, 9.36, 33.11], [4.43, 8.47, 32.48], [0.74, 5.6, 32.31], [1.21, 8.21, 32.09], [2.92, 7.4, 31.55], [0.64, 9.64, 48.41], [0.36, 0.45, 47.98], [2.82, 0.39, 47.82], [7.11, 8.55, 47.59], [6.73, 10.39, 46.91], [0.69, 0.83, 46.02], [2.36, 11.06, 45.36], [2.74, 2.61, 45.15], [7.1, 10.78, 44.97], [0.81, 9.9, 44.36], [2.69, 0.33, 43.41], [2.37, 2.22, 42.76], [6.73, 10.4, 42.59], [1.13, 10.26, 42.42], [0.82, 1.05, 41.77], [2.71, 2.56, 40.82], [6.37, 10.01, 40.17], [0.77, 9.86, 40.0], [1.15, 1.39, 39.83], [2.83, 0.51, 39.18], [6.71, 10.35, 38.23], [0.41, 9.47, 37.58], [0.79, 1.0, 37.41], [3.17, 0.86, 37.24], [6.83, 8.31, 36.59], [0.72, 9.85, 35.64], [0.43, 0.63, 34.99], [2.81, 0.48, 34.82], [7.15, 8.7, 34.65], [6.79, 10.57, 33.95], [0.77, 0.91, 33.03], [2.43, 0.08, 32.35], [6.73, 8.37, 32.13], [7.17, 10.88, 31.99], [0.95, 10.07, 31.36], [6.62, 1.31, 48.41], [6.34, 3.22, 47.98], [0.83, 3.17, 47.82], [5.12, 0.22, 47.59], [4.74, 2.06, 46.91], [6.67, 3.61, 46.02], [0.37, 2.73, 45.36], [0.75, 5.38, 45.15], [5.11, 2.45, 44.97], [6.79, 1.57, 44.36], [0.69, 3.1, 43.41], [0.38, 4.99, 42.76], [4.74, 2.08, 42.59], [7.11, 1.93, 42.42], [6.8, 3.82, 41.77], [0.71, 5.34, 40.82], [4.38, 1.68, 40.17], [6.75, 1.54, 40.0], [7.13, 4.17, 39.83], [0.84, 3.29, 39.18], [4.72, 2.03, 38.23], [6.39, 1.14, 37.58], [6.77, 3.77, 37.41], [1.17, 3.63, 37.24], [4.84, 11.08, 36.6], [6.71, 1.49, 35.63], [6.41, 3.39, 34.98], [0.81, 3.15, 34.8], [5.17, 0.35, 34.67], [4.84, 2.19, 33.94], [6.79, 3.74, 33.02], [0.41, 2.77, 32.36], [4.69, 10.73, 31.88], [5.16, 2.61, 31.98], [6.85, 1.68, 31.54], [4.63, 4.09, 48.41], [4.35, 6.0, 47.98], [6.81, 5.94, 47.82], [3.13, 3.0, 47.59], [2.75, 4.84, 46.91], [4.68, 6.38, 46.02], [6.35, 5.51, 45.36], [6.72, 8.16, 45.15], [3.12, 5.23, 44.97], [4.8, 4.35, 44.36], [6.67, 5.88, 43.41], [6.35, 7.77, 42.76], [2.75, 4.85, 42.59], [5.12, 4.71, 42.42], [4.8, 6.6, 41.77], [6.69, 8.12, 40.82], [2.39, 4.45, 40.17], [4.76, 4.31, 40.0], [5.14, 6.95, 39.83], [6.82, 6.06, 39.18], [2.72, 4.8, 38.23], [4.4, 3.92, 37.58], [4.78, 6.55, 37.41], [7.15, 6.41, 37.24], [2.85, 2.75, 36.59], [4.73, 4.25, 35.62], [4.41, 6.14, 35.0], [6.78, 6.0, 34.85], [3.18, 3.1, 34.63], [2.85, 4.99, 33.97], [4.78, 6.62, 33.07], [6.38, 5.6, 32.41], [2.72, 2.44, 32.12], [3.18, 5.48, 32.03], [4.83, 4.5, 31.63]], "largest_force_eV_per_A": 0.044}, "notes_on_the_results": {"warnings": ["The comparison with measurements had no search of the whole zone, and took every spin–orbit shift from r²SCAN, so it doesn't test how the edges of Bi₂S₃ are found here."], "why_null": "Values of valence_offset_eV, conduction_offset_eV, interface_dipole_eV and alignment that aren't known to be sound are left out."}, "run_times": ["structure search with the learned potential PET-MAD and D3 (220 atoms): 519 s on 16 vCPUs (AMD EPYC).", "r²SCAN+rVV10 potentials and edges of a bulk crystal in our DFT code, 2 runs (5 to 20 atoms): 4 to 10 s each on 16 vCPUs (AMD EPYC, Intel Xeon).", "HSE06 band edges of a bulk crystal in our DFT code (20 atoms): 10 s on 60 vCPUs (AMD EPYC).", "HSE06 band edges of a bulk crystal in our DFT code (5 atoms): 6 s on 16 vCPUs (AMD EPYC).", "r²SCAN+rVV10 relaxation of a slab in our DFT code, 3 runs (80 to 220 atoms): 139 to 669 s each on 16 vCPUs (AMD EPYC, Intel Xeon).", "r²SCAN+rVV10 single point of a slab in our DFT code, 3 runs (80 to 220 atoms): 44 to 494 s each on 16 vCPUs (AMD EPYC).", "HSE06 band edges of Bi₂S₃, at listed points and over the zone, in our DFT code (20 atoms): 26 s on 16 vCPUs (AMD EPYC).", "HSE06 band edges of Bi₂S₃ over the zone, without and with spin–orbit coupling, each started from r²SCAN, in our DFT code (20 atoms): 191 s on 16 vCPUs (Intel Xeon).", "HSE06 band edges of MgAl₂C₂, at listed points and over the zone, in our DFT code (5 atoms): 12 s on 16 vCPUs (Intel Xeon)."]}